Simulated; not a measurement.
{"property": "energy of slip along a plane", "host": "AlN", "host_structure": "wurtzite", "slip": "slip by 1/3[-1 2 -1 0] on (1 0 -1 0)", "condition": "2×10²⁰ free holes per cm³", "series": ["The slip by 1/3[-1 2 -1 0] on (1 0 -1 0) in wurtzite AlN, by free carriers"], "definition": "It's the generalised stacking-fault energy: the excess over the perfect crystal, for each unit of area, as the crystal above a plane slips on that below. Its highest value is the unstable fault energy, and isn't a dislocation's Peierls barrier. On the straight path the atoms and the cell relax only along the normal. Its second half mirrors its first. No atom relaxes along the vector, and the plane keeps its smallest cell, so a lower route may exist. Where the plane has unlike gaps between its layers of atoms, the curve is for one of them, which the structure shows. The carriers have a uniform background of opposite charge in place of dopants, in the neutral crystal's lattice. The smearing weakens their binding, and a deep level can draw only on the carriers of this short cell.", "method": "r²SCAN, with plane waves and PAW, in a leaning periodic cell of 32 atoms with no vacuum, and one slip plane in its 22 Å. The learned potential PET-MAD mapped 121 shifts, up to 1.1 Å to either side of the straight path, in the unstrained neutral crystal. It found no route over 4% lower, and r²SCAN's top fell by under 2% when it was shaken and freed sideways. The plane waves faded out smoothly about a cutoff of 510 eV, with Gaussian smearing of 0.1 eV, and energies are taken to zero width. It was relaxed on 12×8×1 k-points, and its energy is on 26×16×2 (generalised). The DFT code's search for lower electronic states ran on each final structure, and included magnetic ones. HSE06, PBEsol and LDA repeated the highest points as single points on r²SCAN's structures, at 480, 480 and 480 eV. The structures were scaled by 1.002 for PBEsol and 0.994 for LDA, which brings the pure host to that functional's own volume. HSE06 took the coarser mesh, and its energies add r²SCAN's change from that to the finer one. There is no spin–orbit coupling, and no vibration or temperature. Neighbours are listed out to 2.30 Å, or to 1.22 times the nearest one's distance if that is more.", "known_errors": "The energy of slip hasn't been checked against measurements. Cells half as long again moved six curves' tops by 0.3% on average. A search on a wider grid, with about four times the points, found no lower unbroken path for any of 20 curves drawn at random. The effect of strain or of carriers hasn't been checked against measurements.", "geometry_r2SCAN": {"vector_in_the_printed_cells_ang": [-3.107, 0.0, 0.0], "its_length_ang": 3.107, "gap_between_the_atomic_planes_ang": 1.794}, "straight_path": {"highest_energy_mJ_per_m2": {"r2SCAN": 2757, "HSE06": 2748, "PBEsol": 2458, "LDA": 2559}, "agreement": "The methods agree on the sign. They span 299, or 11% of their mean size.", "its_share_of_the_vector": 0.5, "steepest_slope_r2SCAN_GPa": 28.39, "curve_r2SCAN": {"share_of_the_vector": [0.083, 0.167, 0.25, 0.333, 0.417, 0.5], "energy_mJ_per_m2": [160, 616, 1282, 2001, 2554, 2757], "restoring_stress_GPa": [12.2, 22.41, 28.06, 26.01, 15.38, 0.0], "expansion_along_the_normal_ang": [0.01, 0.04, 0.08, 0.12, 0.16, 0.18], "shortest_distance_across_the_plane_ang": ["N–Al 1.90", "N–Al 1.94", "N–Al 2.02", "Al–N 2.14", "N–Al 2.30", "N–Al 2.47"]}, "at_the_highest_point_r2SCAN": {"on_the_coarser_mesh_mJ_per_m2": 2758, "nearest_inequivalent_atoms": [{"element": "Al", "height_ang": -1.9, "neighbours_ang": "1 N at 1.885, 1 N at 1.901, 2 N at 1.934", "bader_charge_e": 2.49}, {"element": "Al", "height_ang": -0.96, "neighbours_ang": "1 N at 1.902, 2 N at 1.920", "bader_charge_e": 2.48}, {"element": "N", "height_ang": 0.86, "neighbours_ang": "1 Al at 1.902, 2 Al at 1.934", "bader_charge_e": -2.46}, {"element": "Al", "height_ang": 0.91, "neighbours_ang": "1 N at 1.902, 2 N at 1.920", "bader_charge_e": 2.48}, {"element": "Al", "height_ang": 1.85, "neighbours_ang": "1 N at 1.885, 1 N at 1.901, 2 N at 1.934", "bader_charge_e": 2.49}, {"element": "N", "height_ang": 1.87, "neighbours_ang": "1 Al at 1.880, 1 Al at 1.901, 2 Al at 1.920", "bader_charge_e": -2.48}], "cell_ang": [[3.107, 0.0, 0.0], [0.0, 4.979, 0.0], [-1.554, 0.0, 21.704]], "atoms_ang": ["Al 0.000 0.012 0.809", "N 0.000 3.090 0.807", "Al 1.554 2.501 1.703", "N 1.554 0.600 1.707", "Al 1.554 0.012 3.500", "N 1.554 3.090 3.497", "Al 0.000 2.501 4.392", "N 0.000 0.600 4.400", "Al 0.000 0.012 6.192", "N 0.000 3.090 6.185", "Al 1.554 2.501 7.080", "N 1.554 0.600 7.097", "Al 1.554 0.012 8.887", "N 1.554 3.090 8.865", "Al 0.000 2.501 9.827", "N 0.000 0.600 9.877", "Al 1.554 0.012 11.699", "N 1.554 3.090 11.650", "Al 0.000 2.501 12.639", "N 0.000 0.600 12.662", "Al 0.000 0.012 14.447", "N 0.000 3.090 14.430", "Al 1.554 2.501 15.334", "N 1.554 0.600 15.342", "Al 1.554 0.012 17.135", "N 1.554 3.090 17.127", "Al 0.000 2.501 18.027", "N 0.000 0.600 18.029", "Al 0.000 0.012 19.823", "N 0.000 3.090 19.820", "Al 1.554 2.501 20.718", "N 1.554 0.600 20.719"]}}, "perfect_crystal_r2SCAN": {"space_group": "P6_3mc (186)", "unstrained_cell_to_which_the_indices_refer": {"a_ang": 3.107, "b_ang": 3.107, "c_ang": 4.979, "alpha": 90.0, "beta": 90.0, "gamma": 120.0}, "bulk_modulus_at_fixed_shape_and_sites_GPa": 211, "unstrained_gap_eV": 4.91, "atoms": [{"element": "Al", "neighbours_ang": "3 N at 1.888, 1 N at 1.901", "bader_charge_e": 2.5}, {"element": "N", "neighbours_ang": "3 Al at 1.888, 1 Al at 1.901", "bader_charge_e": -2.5}]}, "run_times": ["r²SCAN relaxation of the perfect crystal, in the DFT code (4 atoms): 10 s on 8 vCPUs (AMD EPYC).", "a search of paths of slip on the learned potential PET-MAD (20 atoms): 26 s on 16 vCPUs (AMD EPYC).", "r²SCAN single points of the perfect crystal, in the DFT code (32 atoms): 123 s on 8 vCPUs (AMD EPYC).", "r²SCAN relaxations and single points along a slip, in the DFT code, 7 runs (32 atoms): 228 to 394 s each on 16 vCPUs (AMD EPYC, Intel Xeon).", "HSE06 single points on r²SCAN's structures, in the DFT code (32 atoms): 457 s on 16 vCPUs (Intel Xeon).", "PBEsol search for the perfect crystal's volume, in the DFT code (4 atoms): 4 s on 8 vCPUs (AMD EPYC).", "PBEsol single points on r²SCAN's structures, in the DFT code (32 atoms): 164 s on 16 vCPUs (Intel Xeon).", "LDA search for the perfect crystal's volume, in the DFT code (4 atoms): 4 s on 8 vCPUs (AMD EPYC).", "LDA single points on r²SCAN's structures, in the DFT code (32 atoms): 156 s on 16 vCPUs (Intel Xeon)."]}